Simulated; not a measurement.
{"property": "how strain changes a point defect's energies", "host": "monoclinic HfO2", "formula": "HfO2", "defect": "an interstitial Rh", "symbol": "Rh_i", "method": "Plane-wave PAW DFT, in a supercell of 144 sites with one k-point away from Γ, Gaussian smearing of 0.01 eV and no symmetry, at 0 K and without vibrations, dispersion or spin–orbit coupling. Each charge starts from its own lowest site, structure and spin, which a search of many sites, rebonded shapes and random moves had found in r²SCAN and HSE06, without strain. HSE06 relaxed the atoms to 0.005 eV/Å without strain, and to 0.01 at each strain of the series. DD-r²SCAN and r²SCAN each moved the atoms again, without strain. Each method has its own lattice and elastic constants, and its cutoff's middle is 510 eV in HSE06, 570 eV in DD-r²SCAN and 570 eV in r²SCAN. DD-r²SCAN is a dielectric-dependent global hybrid on r²SCAN, whose 22.0% of exact exchange is the inverse of r²SCAN's optical permittivity. Each relaxed cell was searched for lower electronic states, with an open shell's net spin held. A strained one starts from the unstrained structure and magnetic order, so another form may come lower under strain. Dipoles come from the stress less the perfect supercell's, averaged over the defect's own symmetry. Charged formation energies have Kumagai and Oba's correction, with r²SCAN's static permittivity and its slope in the strain. Their dipoles take the band edge's own slope, in place of the program's estimated offset.", "known_error": "Against measurements, and as a share of their mean size, HSE06 missed the volumes of 12 dopants in Si, Ge, GaAs and diamond by 20% on average, the pressure shifts of 16 levels in Si, Ge, GaAs and InP by 19%, and the traceless dipoles of 6 defects in Si and diamond by 26%, with every clear sign right. Most of those levels' shifts are largely the band's own. No other host was checked, and so no oxide or nitride.", "definitions": "Strain and stress are positive in tension. The conventional cell's a lies along x and its b in the plane of x and y, and tensors are listed as xx, yy, zz, yz, xz and xy. The elastic dipole is minus the formation energy's slope in the strain, with the atoms' chemical potentials fixed. The relaxation volume is that energy's slope in the pressure, where 1 Å³ is 6.24 meV/GPa. It's the crystal's change of volume at a fixed number of sites. An atom's listed neighbours are only its nearest, and may leave out bonds that are over about a tenth longer. A charged defect's values depend on where its electrons go, and have the Fermi level tied to the valence band's top unless they name the conduction band. Where a strain splits either edge, dipoles and slopes take its mean, while the series takes the highest valence state and the lowest conduction one. Under biaxial strain the crystal is a film on the named plane with a free face, and under uniaxial stress a bar along the named direction with free sides, both by linear elasticity. The values hold only for the printed form and its copies under the host's symmetry. Any form on an unlike site or along an unlike bond wasn't strained, though it can lie close in energy and have slopes of the other sign.", "notes": ["By the search it can also take the charge +3 and +4, at which it wasn't strained.", "All the methods share a supercell and k-point that needn't have the host's symmetry. Where an unpaired electron has nearly equal orbitals to choose from, that can pick one or turn the dipole."], "host_crystal": {"space_group": "P2_1/c", "a_b_c_Å": {"HSE06": [5.127, 5.174, 5.302], "DD-r²SCAN": [5.102, 5.164, 5.274], "r²SCAN": [5.113, 5.182, 5.295]}, "β_in_HSE06_degrees": 99.6, "volume_per_atom_Å3": {"HSE06": 11.56, "DD-r²SCAN": 11.42, "r²SCAN": 11.53}, "bulk_modulus_GPa": {"HSE06": 209, "DD-r²SCAN": 202, "r²SCAN": 195}, "elastic_constants_in_HSE06_GPa": {"C11": 358, "C12": 180, "C13": 107, "C15": 45, "C22": 421, "C23": 174, "C25": -9, "C33": 305, "C35": 2, "C44": 97, "C46": -11, "C55": 101, "C66": 141}, "band_gap_eV": {"HSE06": 5.72, "DD-r²SCAN": 6.59, "r²SCAN": 4.59}, "gap_under_pressure_meV_per_GPa": {"HSE06": 0.4, "DD-r²SCAN": 7.8, "r²SCAN": 5.4}, "dipole_to_add_per_unit_charge_for_the_conduction_band_in_HSE06_eV": [0.9, 1.7, -2.1, 0.0, -2.7, 0.0]}, "states": [{"charge": 2, "net_spin_μB": 1, "structure_in_HSE06": {"point_group_within_0.04_Å": "-1", "in_words": "One Rh lies between the sites, with 4 O at 2.00 to 2.01 Å and 2 Hf at 2.57 Å. The largest moments, in μB, are 0.78 on Rh.", "nearest_atoms_Å": ["Rh 0.00 0.00 0.00", "O -0.04 -0.89 1.80", "O 0.03 0.89 -1.80", "O -0.53 1.73 0.86", "O 0.53 -1.73 -0.86", "Hf -1.91 0.23 1.71", "Hf 1.91 -0.23 -1.71"]}, "Bader_charges_and_volumes_in_HSE06": "Rh +0.91 e and 12.7 Å³; the perfect host's Hf +2.77 e and 9.8 Å³; the perfect host's O -1.39 e and 12.5 Å³", "elastic_dipole_eV": {"HSE06": [7.2, 15.4, 12.3, 0.9, -5.2, -3.5], "DD-r²SCAN": [6.3, 16.0, 11.1, 0.7, -5.2, -3.7], "r²SCAN": [6.8, 15.4, 11.2, 0.8, -5.0, -3.3]}, "relaxation_volume_Å3": {"HSE06": 8.9, "DD-r²SCAN": 8.5, "r²SCAN": 8.9}, "relaxation_volume_with_the_Fermi_level_at_the_conduction_band_Å3": {"HSE06": 9.0, "DD-r²SCAN": 11.0, "r²SCAN": 10.6}, "slopes_of_the_formation_energy": {"meV_per_%_of_biaxial_strain": {"(0 0 1)": {"HSE06": -131, "DD-r²SCAN": -133, "r²SCAN": -130}}, "meV_per_%_of_strain_under_uniaxial_stress": {"[1 0 0]": {"HSE06": -22, "DD-r²SCAN": -18, "r²SCAN": -23}}}}, {"charge": 1, "net_spin_μB": 0, "structure_in_HSE06": {"point_group_within_0.1_Å": "-1", "in_words": "One Rh lies between the sites, with 4 O at 2.03 Å and 2 Hf at 2.52 Å.", "nearest_atoms_Å": ["Rh 0.00 0.00 0.00", "O 0.05 0.91 -1.81", "O -0.05 -0.91 1.81", "O 0.54 -1.75 -0.87", "O -0.54 1.75 0.87", "Hf 1.89 -0.19 -1.65", "Hf -1.89 0.19 1.65"]}, "Bader_charges_and_volumes_in_HSE06": "Rh +0.46 e and 13.9 Å³", "elastic_dipole_eV": {"HSE06": [15.3, 12.2, 8.2, 0.4, -5.1, 1.4], "DD-r²SCAN": [15.5, 12.7, 8.2, 0.1, -5.2, 1.5], "r²SCAN": [15.7, 12.2, 8.4, 0.2, -4.9, 1.6]}, "relaxation_volume_Å3": {"HSE06": 9.6, "DD-r²SCAN": 10.2, "r²SCAN": 10.6}, "relaxation_volume_with_the_Fermi_level_at_the_conduction_band_Å3": {"HSE06": 9.6, "DD-r²SCAN": 11.4, "r²SCAN": 11.4}, "slopes_of_the_formation_energy": {"meV_per_%_of_biaxial_strain": {"(0 0 1)": {"HSE06": -217, "DD-r²SCAN": -219, "r²SCAN": -215}}, "meV_per_%_of_strain_under_uniaxial_stress": {"[1 0 0]": {"HSE06": -121, "DD-r²SCAN": -124, "r²SCAN": -127}}}}, {"charge": -1, "net_spin_μB": 0, "structure_in_HSE06": {"point_group_within_0.1_Å": "1", "in_words": "One Rh lies between the sites, with 3 O at 2.02 to 2.20 Å and 5 Hf at 2.56 to 2.82 Å. The host's other largest moves are O by 0.39 Å, O by 0.36 Å and O by 0.31 Å.", "nearest_atoms_Å": ["Rh 0.00 0.00 0.00", "O 0.85 1.43 -1.14", "O -1.63 -0.97 0.93", "O 1.40 -1.70 -0.13", "Hf 2.45 0.10 -0.75", "Hf -0.99 0.57 2.36", "Hf -0.53 -2.60 -0.34", "Hf -0.59 2.63 -0.19", "Hf -2.72 0.11 -0.73", "O 0.08 2.22 1.80"]}, "Bader_charges_and_volumes_in_HSE06": "Rh -0.30 e and 15.5 Å³", "elastic_dipole_eV": {"HSE06": [14.5, 15.8, 7.9, 4.9, 0.3, -2.4], "DD-r²SCAN": [15.5, 15.8, 9.9, 4.9, 0.1, -2.5], "r²SCAN": [15.5, 15.7, 9.6, 4.6, 0.3, -2.2]}, "relaxation_volume_Å3": {"HSE06": 8.8, "DD-r²SCAN": 9.9, "r²SCAN": 10.2}, "relaxation_volume_with_the_Fermi_level_at_the_conduction_band_Å3": {"HSE06": 8.7, "DD-r²SCAN": 8.7, "r²SCAN": 9.3}, "slopes_of_the_formation_energy": {"meV_per_%_of_biaxial_strain": {"(0 0 1)": {"HSE06": -228, "DD-r²SCAN": -219, "r²SCAN": -220}}, "meV_per_%_of_strain_under_uniaxial_stress": {"[1 0 0]": {"HSE06": -72, "DD-r²SCAN": -84, "r²SCAN": -84}}}}], "levels": [{"transition": "(+2/+1)", "above_the_valence_band_eV": {"HSE06": 2.19, "DD-r²SCAN": 2.74, "r²SCAN": 1.53}, "growth_of_its_distance_from_the_valence_band_meV_per_GPa": {"HSE06": 4, "DD-r²SCAN": 11, "r²SCAN": 10}, "growth_of_its_distance_from_the_conduction_band_meV_per_GPa": {"HSE06": -4, "DD-r²SCAN": -3, "r²SCAN": -5}}, {"transition": "(+1/-1)", "above_the_valence_band_eV": {"HSE06": 4.27, "DD-r²SCAN": 4.78, "r²SCAN": 3.38}, "growth_of_its_distance_from_the_valence_band_meV_per_GPa": {"HSE06": -2, "DD-r²SCAN": -1, "r²SCAN": -1}, "growth_of_its_distance_from_the_conduction_band_meV_per_GPa": {"HSE06": 3, "DD-r²SCAN": 8, "r²SCAN": 7}}], "agreement_of_the_methods": "Each of the defect's volumes and slopes has 3 methods. Of the 15 that aren't close to zero, they agree on every sign, and their range is a median 14% of the largest size. They differ on the order of the charges' volumes.", "series_in_HSE06": {"hydrostatic_pressure": {"volume_change_%": [-1.5, 0.0, 1.5], "pressure_GPa": [3.05, 0.0, -3.16], "band_gap_eV": [5.732, 5.718, 5.723], "charge_+2": {"change_in_formation_energy_meV": [161, 0, -186], "the_same_at_the_conduction_band_meV": [188, 0, -176], "mean_distance_from_Rh_to_its_4_nearest_O_Å": [2.003, 2.005, 2.008]}, "charge_+1": {"change_in_formation_energy_meV": [187, 0, -189], "the_same_at_the_conduction_band_meV": [201, 0, -185], "mean_distance_from_Rh_to_its_4_nearest_O_Å": [2.028, 2.032, 2.035]}, "charge_-1": {"change_in_formation_energy_meV": [185, 0, -161], "mean_distance_from_Rh_to_its_3_nearest_O_Å": [2.106, 2.109, 2.113]}, "(+2/+1)_above_the_valence_band_eV": [2.214, 2.188, 2.184], "(+1/-1)_above_the_valence_band_eV": [4.267, 4.268, 4.282]}, "biaxial_strain_on_(0 0 1)": {"strain_%": [-2.0, -1.0, 0.0, 1.0, 2.0], "stress_GPa": [-8.91, -4.41, 0.0, 4.24, 8.28], "volume_change_per_unit_strain": 1.08, "band_gap_eV": [5.882, 5.782, 5.718, 5.67, 5.63], "rise_of_the_valence_top_beyond_its_mean_slope_meV": [-37, -8, 0, -7, -28], "charge_+2": {"change_in_formation_energy_meV": [236, 124, 0, -135, -281], "the_same_at_the_conduction_band_meV": [563, 251, 0, -231, -457], "mean_distance_from_Rh_to_its_4_nearest_O_Å": [2.008, 2.007, 2.005, 2.004, 2.002]}, "charge_+1": {"change_in_formation_energy_meV": [457, 222, 0, -212, -416], "the_same_at_the_conduction_band_meV": [621, 286, 0, -260, -505], "mean_distance_from_Rh_to_its_4_nearest_O_Å": [2.032, 2.032, 2.032, 2.031, 2.032]}, "charge_-1": {"change_in_formation_energy_meV": [520, 241, 0, -218, -422], "mean_distance_from_Rh_to_its_3_nearest_O_Å": [2.099, 2.103, 2.109, 2.116, 2.124]}, "(+2/+1)_above_the_valence_band_eV": [2.409, 2.286, 2.188, 2.111, 2.052], "(+1/-1)_above_the_valence_band_eV": [4.3, 4.278, 4.268, 4.265, 4.266]}, "uniaxial_stress_along_[1 0 0]": {"strain_%": [-1.0, 0.0, 1.0], "stress_GPa": [-2.48, 0.0, 2.59], "volume_change_per_unit_strain": 0.49, "band_gap_eV": [5.737, 5.718, 5.7], "charge_+2": {"change_in_formation_energy_meV": [19, 0, -25], "the_same_at_the_conduction_band_meV": [56, 0, -61], "mean_distance_from_Rh_to_its_4_nearest_O_Å": [2.008, 2.005, 2.003]}, "charge_+1": {"change_in_formation_energy_meV": [122, 0, -121], "the_same_at_the_conduction_band_meV": [140, 0, -139], "mean_distance_from_Rh_to_its_4_nearest_O_Å": [2.034, 2.032, 2.029]}, "charge_-1": {"change_in_formation_energy_meV": [75, 0, -71], "mean_distance_from_Rh_to_its_3_nearest_O_Å": [2.106, 2.109, 2.113]}, "(+2/+1)_above_the_valence_band_eV": [2.291, 2.188, 2.092], "(+1/-1)_above_the_valence_band_eV": [4.245, 4.268, 4.293]}}, "run_times": ["HSE06 relaxation and search for lower states of the perfect supercell, in the DFT code (144 atoms): 42 s on one H200.", "HSE06 relaxation and search for lower states, in the DFT code, 3 runs (145 atoms): 1,614 to 2,174 s each on 16 vCPUs (AMD EPYC, Intel Xeon, Intel Xeon 6975P-C).", "HSE06 relaxations and searches for lower states under strain of the perfect supercell, in the DFT code, 2 runs (144 atoms): 76 to 92 s each on one H200.", "HSE06 relaxations and searches for lower states under strain of the perfect supercell, in the DFT code (144 atoms): 138 s on one H100.", "HSE06 relaxations and searches for lower states under strain, in the DFT code, 3 runs (145 atoms): 14,485 to 17,431 s each on 16 vCPUs (AMD EPYC, Intel Xeon).", "DD-r²SCAN relaxation and search for lower states of the perfect supercell, in the DFT code (144 atoms): 56 s on one H200.", "DD-r²SCAN relaxation and search for lower states, in the DFT code, 3 runs (145 atoms): 62 to 68 s each on one H100.", "r²SCAN relaxation and search for lower states of the perfect supercell, in the DFT code (144 atoms): 178 s on 16 vCPUs (AMD EPYC).", "r²SCAN relaxation and search for lower states, in the DFT code, 3 runs (145 atoms): 394 to 588 s each on 16 vCPUs (AMD EPYC 9755)."]}